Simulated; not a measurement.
{"formula": "LaCmO2Cl2", "space_group": "P4mm", "property": "magnetic ordering temperature, exchange couplings and magnons", "method": {"name": "r²SCAN fit to collinear orders' energies, with a classical Monte Carlo", "program": "The DFT code and UppASD 6.0.2", "known_error": "Our tests had too few crystals with such spins to give its error."}, "notes": ["The couplings are from the energies of collinear orders, with the relaxed crystal held. 16 runs were made, in cells of up to 24 atoms. The k-meshes have 24 to 54 points.", "The Curie–Weiss temperature is much rougher than an ordering temperature, and can have the wrong sign where couplings compete.", "With the same couplings, quantum spins S would have mean-field and Curie–Weiss temperatures (S + 1)/S times as large as these classical ones.", "The remaining notes are on the crystal's structure and ground state.", "Nearly all the compounds of Cm from which the hull is built are copies of like elements' compounds, so a missing competing phase is likelier than usual.", "The gap in r²SCAN is typically 20 to 30% too narrow, by our tests.", "With spin–orbit coupling a gap in r²SCAN is usually too narrow, so it needn't be nearer the real one than the gap without.", "r²SCAN can choose the wrong magnetic order, or give one to a crystal that really has none."], "caution": "Some of these results are doubtful; see the notes after them.", "structure": {"cell": {"a": 4.056, "c": 6.883}, "sites": [["La", "1a", 0, 0, 0], ["Cm", "1b", 0.5, 0.5, 0.3493], ["O", "2c", 0.5, 0, 0.1802], ["Cl", "1a", 0, 0, 0.5419], ["Cl", "1b", 0.5, 0.5, 0.8026]], "relaxed_in": "r²SCAN", "starting_structure": "a guess, made by putting other elements into another crystal's structure, with its cell estimated from like compounds, by learned potentials and a fit to DFT's volumes"}, "values": {"neel_temperature_K": null}, "ground_state": {"method": "r²SCAN", "program": "dft", "energy_above_hull_meV_per_atom": 7, "magnetic_order": "antiferromagnetic"}, "notes_on_the_results": {"notes": ["Because of the f moments of Cm, none of the figures below is given as a value.", "They are fitted to E = −Σ J e·e over pairs of unit vectors, so a positive J favours parallel spins. There are 5 couplings, out to 8.1 Å, which take in those of longer bonds. The fit misses the energies by 0.00 meV per spin, where those energies span 7.0 meV per spin. The spins are Cm 7.0 μB, by the orders' net moments. Spin–orbit coupling is left out, and the functional describes the f moments of Cm badly, so what follows may be far from the truth.", "The chief couplings in meV, each with the first atom's number of such neighbours and how their spins lie: Cm–Cm −1.73 (4 at 4.06 Å, opposed), +0.01 (4 at 5.74 Å, parallel), +0.05 (2 at 6.88 Å, parallel), 0.00 (8 at 7.99 Å, opposed), 0.00 (4 at 8.11 Å, parallel).", "All of one atom's couplings add up to: Cm +7.05 meV. In such a sum each counts as positive where it favours this order. In the model, parallel spins lie 6.9 meV per spin above this order, with the structure held.", "In the model this order is stable against every small turn, so no spiral, canting or other order lies lower.", "In a classical Monte Carlo (UppASD) it orders at 15 K, against 27 K in mean field. The Curie–Weiss temperature is −26 K for these classical spins.", "Magnons, by UppASD's linear spin-wave theory without anisotropy: their band is 2.1 meV wide, and long waves travel at 0.86 km/s in the fastest direction and 0.27 in the slowest."]}, "run_times": {"this_property": ["r²SCAN single point, 14 runs (spin-polarised): from 23 s (12 atoms, 36 k-points) to 3.5 min (24 atoms, 24 k-points) on 4 vCPUs (Intel Xeon), summing to 18 min.", "r²SCAN single point, 2 runs (24 atoms, 25 k-points, spin-polarised): 46 to 66 s each on 16 vCPUs (Intel Xeon).", "UppASD, classical Heisenberg Monte Carlo temperature scan with the model's ground state and spin waves (2 spins and 22 couplings per cell, supercells of some thousands of spins): 22 s on 16 vCPUs (AMD EPYC).", "Together these used 1.8 vCPU-hours."]}}